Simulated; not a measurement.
{"formula": "Bi3ScTi3O12", "space_group": "Pc", "property": "elastic stiffness", "method": {"name": "r²SCAN, from the stresses under strains of about 1% with the atoms relaxed, at 0 K", "program": "dft", "known_error": "In our tests of r²SCAN on semiconductors and insulators without moments, the bulk modulus was typically 6% from the measured one (167 crystals), and the shear modulus 4%, mostly too high (57)."}, "notes": ["The constants are the independent ones, in Voigt's notation, with x along a and y in the plane of a and b.", "The first three moduli are a polycrystal's, as Hill's means of Reuss's and Voigt's bounds, and they give the sound speeds and the Debye temperature. The hydrostatic bulk modulus is a single crystal's, in the limit of zero pressure. The minimum conductivity is Cahill's estimate of what vibrations alone would carry in the same solid fully disordered, at high temperature, and isn't the crystal's.", "An elastically stable crystal can still have unstable vibrations.", "The values leave out spin–orbit coupling."], "structure": {"cell": {"a": 16.741, "b": 5.274, "c": 5.402, "beta": 98.08}, "sites": [["Bi", "2a", 0, 0.2319, 0], ["Bi", "2a", 0.1568, 0.2664, 0.5641], ["Bi", "2a", 0.4557, 0.252, 0.7017], ["Sc", "2a", 0.7243, 0.2527, 0.8645], ["Ti", "2a", 0.3254, 0.2511, 0.0946], ["Ti", "2a", 0.5934, 0.2506, 0.224], ["Ti", "2a", 0.8322, 0.257, 0.3633], ["O", "2a", 0.0785, 0.0067, 0.765], ["O", "2a", 0.0809, 0.4937, 0.2697], ["O", "2a", 0.2207, 0.2968, 0.0505], ["O", "2a", 0.3409, 0.0486, 0.7925], ["O", "2a", 0.363, 0.4681, 0.3797], ["O", "2a", 0.4785, 0.1642, 0.1183], ["O", "2a", 0.5678, 0.4573, 0.4683], ["O", "2a", 0.62, 0.0557, 0.8953], ["O", "2a", 0.7046, 0.3754, 0.2333], ["O", "2a", 0.788, 0.0472, 0.6144], ["O", "2a", 0.835, 0.4324, 0.0331], ["O", "2a", 0.9361, 0.1754, 0.4073]], "relaxed_in": "r²SCAN", "starting_structure": "a guess, made by putting other elements into another crystal's structure, and relaxing or resizing it with learned potentials"}, "values": {"bulk_modulus_GPa": 103, "shear_modulus_GPa": 58.6, "young_modulus_GPa": 148, "poisson_ratio": 0.26, "elastically_stable": true, "elastic_constants_GPa": {"C11": 133, "C12": 80.5, "C13": 59.9, "C22": 246, "C23": 50.3, "C33": 189, "C44": 64.0, "C55": 44.6, "C66": 72.6, "C15": -6.3, "C25": 5.9, "C35": -6.4, "C46": 3.5}, "density_g_per_cm3": 7.09, "hydrostatic_bulk_modulus_GPa": 99.6, "bulk_modulus_bounds_GPa": [99.6, 105], "shear_modulus_bounds_GPa": [55.9, 61.4], "universal_anisotropy_index": 0.55, "bulk_over_shear_modulus": 1.75, "young_moduli_along_x_y_z_GPa": [95.1, 194, 160], "linear_compressibilities_along_x_y_z_per_TPa": [5.06, 1.72, 3.26], "longitudinal_sound_speed_km_per_s": 5.05, "transverse_sound_speed_km_per_s": 2.88, "mean_sound_speed_km_per_s": 3.2, "debye_temperature_K": 411, "minimum_lattice_thermal_conductivity_W_per_m_K": 1.1}, "ground_state": {"method": "r²SCAN", "program": "dft", "energy_above_hull_meV_per_atom": 8, "magnetic_order": "none"}, "notes_on_the_results": {"notes": ["The remaining notes are on the crystal's structure and ground state.", "Without spin–orbit coupling, a wide gap in r²SCAN of an oxide of Bi is typically within about 10% of the measured edge of absorption."]}, "run_times": {"this_property": ["r²SCAN relaxation in a fixed cell for the elastic constants, 9 runs (38 atoms, 50 k-points): from 89 s (6 steps) to 4.8 min (9 steps) on 16 vCPUs, summing to 25 min."]}}